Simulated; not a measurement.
{"material": "P6₃/mmc MoSe₂(0001) on Ibam Ba₂ZnSb₂(011)", "family": "junctions of semiconductors and insulators", "design": {"substrate": "Ba2ZnSb2", "film": "MoSe2", "fit": 1}, "method": "One abrupt interface between two stoichiometric slabs in vacuum, at 0 K, with the film strained to the substrate. Indices are on the axes of each space group's standard setting. Each crystal was relaxed beforehand in r²SCAN+rVV10 in VASP. The learned potential PET-MAD ranked its faces and endings, and with D3 chose the arrangement, and but for magnetic metals and some other magnets set the film's thinning and inner displacements and each slab's far face, which DFT holds as they are. r²SCAN+rVV10 in our DFT code (PAW, 480 eV, dipole correction) relaxed up to 6 Å on each side of the interface, and the same atoms of each slab alone, for up to three pairs of endings. The values are those of the pair with the highest work of separation less the cost of its two cuts, which is the potential's less what the bare slabs gain in DFT. Band edges are those of the unstrained bulk crystals in HSE06, plus any spin–orbit shift from r²SCAN in VASP, lined up by the atoms' potentials in each slab's middle, and followed to the interface along any field there.", "check_against_measurements": {"summary": "The valence offsets were compared with published measurements on 103 pairs, whatever face was measured, and the conduction offsets on 40, many of them derived from measured gaps. They were 0.91 and 0.93 eV off (root mean square). Half of the valence offsets were within 0.38 eV, but 19 missed by over 1 eV, and the worst by 3.9 eV. Sorted afterwards, those with a face that is said to be made neutral by a partly filled plane, or with a warning of a field, did no better than predicting no change, and those with a gap of over 6 eV were about 1.2 eV off. The work and the dipole are unchecked. About a fifth of the library was added after this comparison: most of its magnets, ordered alloys and semimetals, every crystal of over 24 atoms, and those with Pr, Nd or a noble gas.", "properties": {"valence offset": {"bar": "missed, with a mean error in a change of 0.92 eV, against a bar of 0.35 and 1.76 for predicting no change", "least_change_taken_as_resolved": "0.95 eV"}, "conduction offset": {"bar": "missed, with a mean error in a change of 0.70 eV, against a bar of 0.35 and 1.42 for predicting no change", "least_change_taken_as_resolved": "0.95 eV"}}}, "known_limit": "Our DFT code often warns that a k-mesh, which is shifted off Γ, lacks the crystal's symmetry. For 107 bulk crystals with that warning, the HSE06 gaps were within 0.1 eV of VASP's. Its effect on the slabs is untested.", "warnings": ["Nothing tests how far the two crystals would react in time, or whether this interface could be grown. Other faces, endings or oxygen contents can give very different values."], "substrate": {"formula": "Ba2ZnSb2", "space_group": "Ibam", "lattice_lengths_A": [7.205, 14.174, 6.968], "face": "(011)", "cells_in_the_ending": 1, "outer_planes_before_relaxing": "BaSb, Zn at 0.9 Å, BaSb at 1.7 Å", "on_the_relaxed_bare_face": "each element's outermost atom lies at a depth of 0.0 Å for Sb, 0.1 Å for Ba and 0.9 Å for Zn", "hse06_gap_eV": 0.62, "r2scan_rvv10_gap_without_spin_orbit_coupling_eV": 0.56, "spin_orbit_coupling_included": true, "bare_ionisation_energy_eV": 3.7, "bare_electron_affinity_eV": 3.09}, "film": {"formula": "MoSe2", "space_group": "P6_3/mmc", "lattice_lengths_A": [3.31, 3.31, 13.126], "face": "(0001)", "cells_in_the_ending": 1, "outer_planes_before_relaxing": "Se, Mo at 1.7 Å", "on_the_relaxed_bare_face": "each element's outermost atom lies at a depth of 0.0 Å for Se and 1.7 Å for Mo", "note": "The lattice lengths are the unstrained crystal's, and the bare levels the strained film's.", "hse06_gap_eV": 1.4, "r2scan_rvv10_gap_without_spin_orbit_coupling_eV": 1.0, "spin_orbit_coupling_included": true, "bare_ionisation_energy_eV": 5.39, "bare_electron_affinity_eV": 3.99}, "fit": "12 cells of MoSe₂(0001) on 2 of Ba₂ZnSb₂(011), with [5-4-10] along [1-11], in 113.8 Å² and 224 atoms; the film is strained by +1.2% and −1.2% in the plane and +0.3% along its normal", "values": {"valence_offset_eV": -0.98, "conduction_offset_eV": -0.19, "work_of_separation_J_per_m2": 0.38, "shortest_distance_across_A": 3.01, "interface_dipole_eV": 0.71, "alignment": "staggered (type II), with the lower conduction edge in MoSe₂ and the higher valence edge in Ba₂ZnSb₂"}, "standard_errors": {}, "definitions": {"valence_offset_eV": "The film's valence edge less the substrate's.", "conduction_offset_eV": "The film's conduction edge less the substrate's.", "work_of_separation_J_per_m2": "The energy to part the interface into two relaxed slabs, with the film still strained.", "shortest_distance_across_A": "The shortest distance between an atom of the substrate and one of the film.", "interface_dipole_eV": "How far joining raises the film's levels against the substrate's, from where a common vacuum level puts them."}, "search": ["the learned potential PET-MAD, with D3's dispersion, relaxed 32 placings, and has a work of separation of 0.45 J/m² for this one", "Ba₂ZnSb₂ ends, before relaxing and in one cell of its face, in BaSb, Zn at 0.9 Å, BaSb at 1.7 Å", "MoSe₂ ends, before relaxing and in one cell of its face, in Se, Mo at 1.7 Å"], "other_endings": [], "bonding": "shortest distance across 3.01 Å (Se–Sb, the film's atom first); contacts within 1.17 times their covalent radii and 0.7 Å of both atoms' shortest: Se–Sb 0.9 per nm² at 3.01 Å, Se–Ba 5.3 per nm² at 3.22–3.54 Å", "structure": {"cell_A": [[-3.602, 7.897, 0.0], [-10.807, -7.897, 0.0], [0.0, 0.0, 64.0]], "symbols": "Sb Ba Zn Ba Sb Sb Ba Zn Ba Sb Sb Ba Zn Ba Sb Sb Ba Zn Ba Sb Sb Ba Zn Ba Sb Sb Ba Zn Ba Sb Sb Ba Zn Ba Sb Sb Ba Zn Ba Sb Sb Ba Zn Ba Sb Sb Ba Zn Ba Sb Sb Ba Zn Ba Sb Sb Ba Zn Ba Sb Sb Ba Zn Ba Sb Sb Ba Zn Ba Sb Sb Ba Zn Ba Sb Sb Ba Zn Ba Sb Se Mo Se Se Mo Se Se Mo Se Se Mo Se Se Mo Se Se Mo Se Se Mo Se Se Mo Se Se Mo Se Se Mo Se Se Mo Se Se Mo Se Se Mo Se Se Mo Se Se Mo Se Se Mo Se Se Mo Se Se Mo Se Se Mo Se Se Mo Se Se Mo Se Se Mo Se Se Mo Se Se Mo Se Se Mo Se Se Mo Se Se Mo Se Se Mo Se Se Mo Se Se Mo Se Se Mo Se Se Mo Se Se Mo Se Se Mo Se Se Mo Se Se Mo Se Se Mo Se Se Mo Se Se Mo Se Se Mo Se Se Mo Se Se Mo Se Se Mo Se Se Mo Se Se Mo Se Se Mo Se Se Mo Se Se Mo Se", "substrate_atoms": 80, "positions_from_the_learned_potential_A": [[-1.52, 2.04, 7.47], [-5.17, 1.74, 7.65], [-11.31, -3.7, 8.37], [-8.68, -1.04, 9.04], [-12.25, -1.4, 9.2], [-9.37, -4.2, 10.46], [-2.28, 3.24, 10.83], [-10.84, -2.1, 11.43], [-5.75, 0.46, 12.14], [-2.12, 0.08, 12.31], [-12.29, -2.73, 13.69], [-8.67, -3.07, 13.86], [-10.81, -0.56, 14.56], [-1.46, 1.95, 15.27], [-5.08, 1.62, 15.44], [-9.33, -1.19, 16.82], [-12.95, -1.53, 16.98], [-3.6, 0.98, 17.69], [-9.34, -4.41, 18.4], [-2.12, 3.15, 18.56], [-5.08, 0.34, 19.94], [-1.46, 0.01, 20.11], [-3.6, 2.52, 20.82], [-12.27, -2.87, 21.53], [-8.68, -3.21, 21.69], [-2.12, 1.88, 23.07], [-5.74, 1.55, 23.24], [-3.6, 4.05, 23.94], [-9.34, -1.33, 24.65], [-12.93, -1.67, 24.82], [-5.05, 3.49, 26.15], [-12.21, -4.73, 26.4], [-3.68, 5.56, 27.18], [-4.86, 0.28, 27.45], [-8.78, -0.13, 27.94], [-13.01, -2.88, 29.36], [-9.43, -2.95, 29.77], [-13.97, -0.63, 30.11], [-2.38, 1.84, 30.77], [-5.84, 1.83, 30.27], [-8.72, 2.04, 7.47], [-8.77, -6.16, 7.65], [-7.71, 4.19, 8.37], [-1.47, -1.04, 9.04], [-5.05, -1.4, 9.2], [-5.77, 3.7, 10.46], [-9.48, 3.24, 10.83], [-3.63, -2.1, 11.43], [-12.95, 0.46, 12.14], [-9.33, 0.08, 12.31], [-5.08, -2.73, 13.69], [-5.07, 4.83, 13.86], [-3.6, -0.56, 14.56], [-8.67, 1.95, 15.27], [-8.68, -6.28, 15.44], [-2.12, -1.19, 16.82], [-5.74, -1.53, 16.98], [-10.81, 0.98, 17.69], [-5.74, 3.49, 18.4], [-9.33, 3.15, 18.56], [-12.29, 0.34, 19.94], [-8.67, 0.01, 20.11], [-10.81, 2.52, 20.82], [-5.07, -2.87, 21.53], [-5.08, 4.69, 21.69], [-9.33, 1.88, 23.07], [-9.34, -6.35, 23.24], [-7.2, -3.84, 23.94], [-2.14, -1.33, 24.65], [-5.73, -1.67, 24.82], [-8.66, -4.4, 26.22], [-8.56, 3.16, 26.48], [-7.21, -2.25, 27.11], [-12.19, 0.26, 27.52], [-1.39, -0.1, 28.05], [-5.79, -2.75, 29.34], [-5.88, 5.09, 30.19], [-6.85, -0.46, 29.91], [-9.28, 2.02, 30.71], [-9.56, -6.18, 30.71], [-2.57, 4.68, 56.53], [-12.57, -1.47, 54.87], [-2.57, 4.68, 53.22], [-12.58, -1.48, 49.92], [-2.58, 4.67, 48.26], [-12.58, -1.48, 46.6], [-2.57, 4.66, 43.35], [-12.58, -1.49, 41.69], [-2.57, 4.66, 40.03], [-12.61, -1.48, 36.79], [-2.6, 4.68, 35.13], [-12.59, -1.49, 33.46], [-5.27, 2.71, 56.53], [-4.47, 4.45, 54.87], [-5.27, 2.71, 53.22], [-4.47, 4.44, 49.92], [-5.28, 2.69, 48.26], [-4.48, 4.44, 46.6], [-5.27, 2.69, 43.35], [-4.47, 4.44, 41.69], [-5.27, 2.69, 40.03], [-4.5, 4.44, 36.77], [-5.3, 2.69, 35.11], [-4.49, 4.42, 33.45], [-5.57, 6.0, 56.53], [-1.16, -0.15, 54.87], [-5.57, 6.0, 53.22], [-1.17, -0.17, 49.92], [-5.58, 5.98, 48.26], [-1.17, -0.17, 46.6], [-5.57, 5.98, 43.35], [-1.17, -0.17, 41.69], [-5.57, 5.98, 40.03], [-1.19, -0.18, 36.77], [-5.59, 5.98, 35.1], [-1.19, -0.18, 33.43], [-2.27, 1.39, 56.53], [-1.46, 3.14, 54.87], [-2.27, 1.39, 53.22], [-1.47, 3.12, 49.92], [-2.28, 1.38, 48.26], [-1.47, 3.12, 46.6], [-2.27, 1.37, 43.35], [-1.47, 3.12, 41.69], [-2.27, 1.37, 40.03], [-1.49, 3.12, 36.77], [-2.28, 1.36, 35.12], [-1.46, 3.16, 33.51], [-7.97, 0.74, 56.53], [-7.17, 2.48, 54.87], [-7.97, 0.73, 53.22], [-7.18, 2.46, 49.92], [-7.98, 0.72, 48.26], [-7.18, 2.47, 46.6], [-7.98, 0.72, 43.35], [-7.17, 2.46, 41.69], [-7.97, 0.72, 40.03], [-7.19, 2.47, 36.79], [-7.98, 0.71, 35.14], [-7.22, 2.47, 33.5], [-8.27, 4.03, 56.53], [-3.87, -2.13, 54.87], [-8.27, 4.02, 53.22], [-3.87, -2.14, 49.92], [-8.28, 4.01, 48.26], [-3.88, -2.14, 46.6], [-8.28, 4.01, 43.35], [-3.87, -2.15, 41.69], [-8.27, 4.01, 40.03], [-3.88, -2.13, 36.77], [-8.3, 4.01, 35.14], [-3.9, -2.15, 33.46], [-4.97, -0.58, 56.53], [-4.17, 1.16, 54.87], [-4.97, -0.58, 53.22], [-4.17, 1.15, 49.92], [-4.98, -0.6, 48.26], [-4.18, 1.15, 46.6], [-4.97, -0.6, 43.35], [-4.17, 1.14, 41.69], [-4.97, -0.6, 40.03], [-4.19, 1.15, 36.76], [-5.0, -0.61, 35.11], [-4.2, 1.14, 33.47], [-10.67, -1.24, 56.53], [-9.87, 0.51, 54.87], [-10.67, -1.24, 53.22], [-9.88, 0.49, 49.92], [-10.68, -1.26, 48.26], [-9.88, 0.49, 46.6], [-10.68, -1.26, 43.35], [-9.87, 0.49, 41.69], [-10.68, -1.26, 40.03], [-9.9, 0.48, 36.79], [-10.71, -1.28, 35.14], [-9.89, 0.46, 33.51], [-10.97, 2.05, 56.53], [-6.57, -4.1, 54.87], [-10.97, 2.05, 53.22], [-6.58, -4.12, 49.92], [-10.98, 2.03, 48.26], [-6.58, -4.12, 46.6], [-10.98, 2.03, 43.35], [-6.57, -4.12, 41.69], [-10.98, 2.03, 40.03], [-6.6, -4.12, 36.79], [-10.99, 2.03, 35.14], [-6.59, -4.12, 33.49], [-7.67, -2.56, 56.53], [-6.87, -0.81, 54.87], [-7.67, -2.56, 53.22], [-6.88, -0.83, 49.92], [-7.68, -2.57, 48.26], [-6.88, -0.83, 46.6], [-7.68, -2.57, 43.35], [-6.87, -0.83, 41.69], [-7.67, -2.57, 40.03], [-6.88, -0.83, 36.78], [-7.7, -2.57, 35.13], [-6.9, -0.83, 33.46], [-13.67, 0.08, 56.53], [-9.27, -6.08, 54.87], [-13.67, 0.08, 53.22], [-9.28, -6.09, 49.92], [-13.68, 0.06, 48.26], [-9.28, -6.09, 46.6], [-13.68, 0.06, 43.35], [-9.27, -6.09, 41.69], [-13.68, 0.06, 40.03], [-9.3, -6.1, 36.79], [-13.7, 0.04, 35.11], [-9.28, -6.11, 33.52], [-10.37, -4.53, 56.53], [-9.57, -2.78, 54.87], [-10.37, -4.53, 53.22], [-9.58, -2.8, 49.92], [-10.38, -4.55, 48.26], [-9.58, -2.8, 46.6], [-10.38, -4.55, 43.35], [-9.57, -2.8, 41.69], [-10.38, -4.55, 40.03], [-9.59, -2.8, 36.79], [-10.37, -4.54, 35.13], [-9.59, -2.8, 33.47]], "relaxed_positions_A": [[-1.52, 2.04, 7.47], [-5.17, 1.74, 7.65], [-11.31, -3.7, 8.37], [-8.68, -1.04, 9.04], [-12.25, -1.4, 9.2], [-9.37, -4.2, 10.46], [-2.28, 3.24, 10.83], [-10.84, -2.1, 11.43], [-5.75, 0.46, 12.14], [-2.12, 0.08, 12.31], [-12.29, -2.73, 13.69], [-8.67, -3.07, 13.86], [-10.81, -0.56, 14.56], [-1.46, 1.95, 15.27], [-5.08, 1.62, 15.44], [-9.33, -1.19, 16.82], [-12.95, -1.53, 16.98], [-3.6, 0.98, 17.69], [-9.34, -4.41, 18.4], [-2.12, 3.15, 18.56], [-5.08, 0.34, 19.94], [-1.46, 0.01, 20.11], [-3.6, 2.52, 20.82], [-12.27, -2.87, 21.53], [-8.68, -3.21, 21.69], [-2.12, 1.88, 23.07], [-5.74, 1.55, 23.24], [-3.6, 4.05, 23.94], [-9.34, -1.33, 24.65], [-12.93, -1.67, 24.82], [-5.09, 3.48, 26.17], [-12.24, -4.77, 26.39], [-3.62, 5.58, 27.14], [-4.94, 0.29, 27.51], [-8.69, -0.1, 27.96], [-12.99, -2.92, 29.37], [-9.4, -3.07, 29.62], [-13.98, -0.63, 30.02], [-2.19, 1.78, 30.78], [-5.76, 1.64, 30.58], [-8.72, 2.04, 7.47], [-8.77, -6.16, 7.65], [-7.71, 4.19, 8.37], [-1.47, -1.04, 9.04], [-5.05, -1.4, 9.2], [-5.77, 3.7, 10.46], [-9.48, 3.24, 10.83], [-3.63, -2.1, 11.43], [-12.95, 0.46, 12.14], [-9.33, 0.08, 12.31], [-5.08, -2.73, 13.69], [-5.07, 4.83, 13.86], [-3.6, -0.56, 14.56], [-8.67, 1.95, 15.27], [-8.68, -6.28, 15.44], [-2.12, -1.19, 16.82], [-5.74, -1.53, 16.98], [-10.81, 0.98, 17.69], [-5.74, 3.49, 18.4], [-9.33, 3.15, 18.56], [-12.29, 0.34, 19.94], [-8.67, 0.01, 20.11], [-10.81, 2.52, 20.82], [-5.07, -2.87, 21.53], [-5.08, 4.69, 21.69], [-9.33, 1.88, 23.07], [-9.34, -6.35, 23.24], [-7.2, -3.84, 23.94], [-2.14, -1.33, 24.65], [-5.73, -1.67, 24.82], [-8.69, -4.41, 26.19], [-8.61, 3.15, 26.4], [-7.2, -2.27, 27.1], [-12.16, 0.28, 27.5], [-1.46, -0.13, 27.99], [-5.76, -2.84, 29.33], [-5.79, 4.9, 29.85], [-6.84, -0.58, 29.99], [-9.29, 1.95, 30.74], [-9.36, -6.26, 30.59], [-2.59, 4.71, 56.63], [-12.59, -1.45, 54.97], [-2.59, 4.71, 53.32], [-12.6, -1.46, 50.02], [-2.6, 4.69, 48.36], [-12.6, -1.46, 46.7], [-2.59, 4.69, 43.45], [-12.6, -1.46, 41.79], [-2.59, 4.69, 40.13], [-12.6, -1.5, 36.89], [-2.6, 4.67, 35.22], [-12.6, -1.48, 33.56], [-5.29, 2.73, 56.63], [-4.49, 4.48, 54.97], [-5.29, 2.73, 53.32], [-4.5, 4.46, 50.02], [-5.3, 2.72, 48.36], [-4.5, 4.46, 46.7], [-5.29, 2.71, 43.45], [-4.49, 4.46, 41.79], [-5.29, 2.71, 40.13], [-4.5, 4.41, 36.86], [-5.28, 2.67, 35.18], [-4.48, 4.42, 33.52], [-5.59, 6.02, 56.63], [-1.18, -0.13, 54.97], [-5.59, 6.02, 53.32], [-1.19, -0.15, 50.02], [-5.6, 6.01, 48.36], [-1.19, -0.14, 46.7], [-5.59, 6.0, 43.45], [-1.19, -0.15, 41.79], [-5.59, 6.0, 40.13], [-1.18, -0.19, 36.86], [-5.6, 5.96, 35.2], [-1.17, -0.18, 33.55], [-2.29, 1.42, 56.63], [-1.48, 3.16, 54.97], [-2.29, 1.41, 53.32], [-1.49, 3.14, 50.02], [-2.3, 1.4, 48.36], [-1.49, 3.15, 46.7], [-2.29, 1.4, 43.45], [-1.49, 3.14, 41.79], [-2.29, 1.4, 40.13], [-1.48, 3.12, 36.88], [-2.28, 1.37, 35.22], [-1.44, 3.15, 33.61], [-7.99, 0.76, 56.63], [-7.19, 2.5, 54.97], [-7.99, 0.76, 53.32], [-7.2, 2.49, 50.02], [-8.0, 0.74, 48.36], [-7.2, 2.49, 46.7], [-8.0, 0.74, 43.45], [-7.19, 2.48, 41.79], [-7.99, 0.74, 40.13], [-7.17, 2.45, 36.86], [-7.97, 0.7, 35.21], [-7.19, 2.46, 33.55], [-8.29, 4.05, 56.63], [-3.89, -2.1, 54.97], [-8.29, 4.05, 53.32], [-3.89, -2.12, 50.02], [-8.3, 4.03, 48.36], [-3.9, -2.12, 46.7], [-8.3, 4.03, 43.45], [-3.89, -2.12, 41.79], [-8.29, 4.03, 40.13], [-3.88, -2.14, 36.86], [-8.28, 4.0, 35.22], [-3.88, -2.16, 33.52], [-4.99, -0.56, 56.63], [-4.19, 1.19, 54.97], [-4.99, -0.56, 53.32], [-4.19, 1.17, 50.02], [-5.0, -0.57, 48.36], [-4.2, 1.17, 46.7], [-4.99, -0.58, 43.45], [-4.19, 1.17, 41.79], [-4.99, -0.58, 40.13], [-4.19, 1.14, 36.86], [-4.98, -0.61, 35.18], [-4.18, 1.14, 33.53], [-10.69, -1.22, 56.63], [-9.89, 0.53, 54.97], [-10.69, -1.22, 53.32], [-9.9, 0.51, 50.02], [-10.7, -1.23, 48.36], [-9.9, 0.51, 46.7], [-10.7, -1.24, 43.45], [-9.9, 0.51, 41.79], [-10.7, -1.24, 40.13], [-9.87, 0.47, 36.88], [-10.7, -1.29, 35.23], [-9.9, 0.45, 33.59], [-10.99, 2.07, 56.63], [-6.59, -4.08, 54.97], [-10.99, 2.07, 53.32], [-6.6, -4.09, 50.02], [-11.0, 2.06, 48.36], [-6.6, -4.09, 46.7], [-11.0, 2.06, 43.45], [-6.59, -4.1, 41.79], [-11.0, 2.05, 40.13], [-6.58, -4.13, 36.88], [-11.02, 2.01, 35.25], [-6.59, -4.14, 33.57], [-7.69, -2.53, 56.63], [-6.89, -0.79, 54.97], [-7.69, -2.53, 53.32], [-6.9, -0.8, 50.02], [-7.7, -2.55, 48.36], [-6.9, -0.8, 46.7], [-7.7, -2.55, 43.45], [-6.89, -0.81, 41.79], [-7.69, -2.55, 40.13], [-6.87, -0.84, 36.86], [-7.69, -2.58, 35.22], [-6.89, -0.85, 33.53], [-13.69, 0.1, 56.63], [-9.29, -6.05, 54.97], [-13.69, 0.1, 53.32], [-9.3, -6.07, 50.02], [-13.7, 0.08, 48.36], [-9.3, -6.07, 46.7], [-13.7, 0.08, 43.45], [-9.29, -6.07, 41.79], [-13.7, 0.08, 40.13], [-9.28, -6.11, 36.94], [-13.67, 0.08, 35.23], [-9.27, -6.11, 33.59], [-10.39, -4.51, 56.63], [-9.59, -2.76, 54.97], [-10.39, -4.51, 53.32], [-9.6, -2.78, 50.02], [-10.4, -4.52, 48.36], [-9.6, -2.78, 46.7], [-10.4, -4.53, 43.45], [-9.59, -2.78, 41.79], [-10.4, -4.53, 40.13], [-9.58, -2.81, 36.89], [-10.35, -4.58, 35.25], [-9.59, -2.82, 33.55]], "largest_force_eV_per_A": 0.077}, "run_times": ["structure search with the learned potential PET-MAD and D3 (224 atoms): 242 s on 16 vCPUs (Intel Xeon).", "r²SCAN+rVV10 potentials and edges of a bulk crystal in our DFT code, 2 runs (6 to 10 atoms): 5 to 10 s each on 16 vCPUs (AMD EPYC).", "HSE06 band edges of a bulk crystal in our DFT code, 2 runs (6 to 10 atoms): 9 to 20 s each on 16 vCPUs (AMD EPYC).", "r²SCAN+rVV10 relaxation of a slab in our DFT code, 4 runs (80 to 224 atoms): 112 to 3,998 s each on 16 vCPUs (AMD EPYC, Intel Xeon).", "r²SCAN+rVV10 single point of a slab in our DFT code (224 atoms): 756 s on 60 vCPUs (Intel Xeon).", "r²SCAN+rVV10 single point of a slab in our DFT code, 2 runs (80 to 144 atoms): 129 to 363 s each on 16 vCPUs (AMD EPYC, Intel Xeon)."]}